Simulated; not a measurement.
{"series": "Adsorption of SiH4 on α-Al₂O₃(0001)", "what_changes": "how the surface is ended", "about": "These values are gathered from the members' own records, and the series may have further members that aren't given here. A pair of members is compared in the methods that have both. The methods disagree on it if two put it in opposite orders, each by more than any stated margin, and it's otherwise too close to tell if one is within that margin. Signs are counted likewise. A percentage is null where the mean size is within the margin. Agreement between methods doesn't show that they're right.", "quantities": [{"quantity": "adsorption energy, in eV", "methods_and_checks": ["Plane-wave PAW DFT, with one adsorbate in a periodic slab's cell. A learned potential proposed the poses, r²SCAN+rVV10 relaxed the best, and the other functionals took its lowest structure, which they relaxed again on metals and left as it was elsewhere, so another form may be lower in them. Each value is for the lowest structure found in which the adsorbate stays whole, counted from the clean slab and the free adsorbate, and is negative for binding. A member that reacted in every start, or in effect in its lowest structure, is missing. Reactions weren't searched for and no barrier was calculated, so a member with no remark on a lower product may be only metastable too. Members can also differ in their cell, as each one's coverage shows, and unlike surfaces in their slab's thickness and in how fully they're ended."], "members": [{"member": "bare α-Al₂O₃(0001)", "note": "0.7 per nm²; H partly bonded to the surface's Al at 1.88 Å; the search also met a lower product of a reaction, at -1.11 eV in r²SCAN+rVV10; its class is unchecked against measurements", "r²SCAN+rVV10": -0.54, "rev-vdW-DF2": -0.48, "RPBE-D3": -0.49, "HSE06-D3": -0.64, "ωB97M-V": -0.53}, {"member": "chlorinated α-Al₂O₃(0001), with 5.1 terminal Cl and 5.1 bridging OH per nm²", "note": "0.7 per nm²; no bond to the surface; its class is unchecked against measurements", "r²SCAN+rVV10": -0.19, "rev-vdW-DF2": -0.16, "RPBE-D3": -0.15, "HSE06-D3": -0.27, "ωB97M-V": -0.25}, {"member": "fluorinated α-Al₂O₃(0001), with 15.3 bridging F per nm²", "note": "0.7 per nm²; no bond to the surface; its class is unchecked against measurements", "r²SCAN+rVV10": -0.16, "rev-vdW-DF2": -0.16, "RPBE-D3": -0.19, "HSE06-D3": -0.23, "ωB97M-V": -0.18}, {"member": "fluorinated α-Al₂O₃(0001), with 5.1 terminal F and 5.1 bridging F per nm²", "note": "0.7 per nm²; no bond to the surface; its class is unchecked against measurements", "r²SCAN+rVV10": -0.33, "rev-vdW-DF2": -0.25, "RPBE-D3": -0.25, "HSE06-D3": -0.35, "ωB97M-V": -0.35}, {"member": "hydroxylated α-Al₂O₃(0001), with 15.3 bridging OH per nm²", "note": "0.7 per nm²; no bond to the surface; its class is unchecked against measurements", "r²SCAN+rVV10": -0.3, "rev-vdW-DF2": -0.28, "RPBE-D3": -0.33, "HSE06-D3": -0.37, "ωB97M-V": -0.34}, {"member": "hydroxylated α-Al₂O₃(0001), with 5.1 terminal OH and 5.1 bridging OH per nm²", "note": "0.7 per nm²; no bond to the surface; its class is unchecked against measurements", "r²SCAN+rVV10": -0.29, "rev-vdW-DF2": -0.22, "RPBE-D3": -0.26, "HSE06-D3": -0.33, "ωB97M-V": -0.3}], "agreement": {"margin": 0.05, "all methods": {"on_each_member's_sign": {"agree": 6, "disagree": 0}, "on_each_pair's_order": {"agree": 10, "disagree": 0, "too_close_to_tell": 5}}, "rev-vdW-DF2 against r²SCAN+rVV10": {"on_each_member's_sign": {"agree": 6, "disagree": 0}, "on_each_pair's_order": {"agree": 11, "disagree": 0, "too_close_to_tell": 4}, "mean_difference": 0.0433, "mean_absolute_difference_as_percent_of_the_mean_size": 14.4, "mean_absolute_difference_in_changes_between_members_as_percent_of_their_mean_size": 24.9}, "RPBE-D3 against r²SCAN+rVV10": {"on_each_member's_sign": {"agree": 6, "disagree": 0}, "on_each_pair's_order": {"agree": 11, "disagree": 0, "too_close_to_tell": 4}, "mean_difference": 0.0233, "mean_absolute_difference_as_percent_of_the_mean_size": 14.4, "mean_absolute_difference_in_changes_between_members_as_percent_of_their_mean_size": 34.3}, "HSE06-D3 against r²SCAN+rVV10": {"on_each_member's_sign": {"agree": 6, "disagree": 0}, "on_each_pair's_order": {"agree": 11, "disagree": 0, "too_close_to_tell": 4}, "mean_difference": -0.0633, "mean_absolute_difference_as_percent_of_the_mean_size": 21.0, "mean_absolute_difference_in_changes_between_members_as_percent_of_their_mean_size": 22.3}, "ωB97M-V against r²SCAN+rVV10": {"on_each_member's_sign": {"agree": 6, "disagree": 0}, "on_each_pair's_order": {"agree": 10, "disagree": 0, "too_close_to_tell": 5}, "mean_difference": -0.0233, "mean_absolute_difference_as_percent_of_the_mean_size": 8.8, "mean_absolute_difference_in_changes_between_members_as_percent_of_their_mean_size": 18.9}}}]}